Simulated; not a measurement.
{"film": "amorphous In–Ga–Zn oxide (In:Ga:Zn = 5:1:3)", "defect": "two H in an oxygen vacancy", "series": "Pairs of H in oxygen vacancies in amorphous In–Ga–Zn oxide (In:Ga:Zn = 5:1:3), from site to site", "method": "Plane-wave PAW DFT in our DFT code, at the one k-point (¼, ¼, ¼) and at the film's own fixed lattice. r²SCAN found the structures, with the middle of a smooth cutoff at 330 eV in the searches and then at 540 eV. HSE06, DD-PBE0 and HISS are single points at those structures, at 510 eV. DD-PBE0 has 1/ε∞ = 0.255 of exact exchange, by the film's calculated ε∞, and HISS is a double range-separated hybrid. An even number of electrons was relaxed without spin, and then tested for a lower magnetic state in r²SCAN, but in the hybrids only at saddles with a narrow gap. \"HSE06, relaxed\" is no single point, but has each structure converged again in HSE06. At each charge DFT relaxed starting structures about the site, and for a full shell that stayed there a learned potential proposed more. The lowest form at the site was taken, which needn't be the lowest in the cell. Where hops were searched, it then settled, step by step, into any lower minimum that it reaches with its electrons kept, either over less than 0.2 eV or, if that minimum is no hop away, by a way no higher than its lowest hop. Values are for the settled form unless they say otherwise. At charge 0 only forms with both H on metals were searched, and others may lie lower. At +2, which was searched less widely, the pair is H₂, or one H on metal with a hydroxyl near it. A hop moves an O or H by over 1.5 Å to another site, or changes what an H is bonded to. It keeps any trapped electrons at every minimum and saddle on its way, and in r²SCAN has a barrier back of at least 0.15 eV. Its barrier is r²SCAN's highest saddle over the start, with no zero-point energy or correction for images. Where it has several, those within 0.1 eV of that one were tested too, and some lower ones, as where its prefactor is large. Its rate adds the waiting time over any of them that lengthens the wait by a quarter or more in some method. An untested one may still be the slowest. A rate is along that one way, and counts no time in any minimum but the start. A hop's end may fall further. A single hop may be undone, so these aren't the activation energies of diffusion. Climbing-image nudged elastic bands (NEBs) ran towards the likeliest neighbouring minima. A saddle was sought at each hump, and any that converged was relaxed down both sides, until saddles, or NEBs with no hump, joined the two ends, or a few rounds had run. The lowest hops found are given, with each sort of end in turn. Rates are from harmonic transition-state theory with quantum modes and no thermal expansion, times Skodje and Truhlar's tunnelling factor for a parabolic barrier. A prefactor is one saddle's rate divided by exp(−barrier/kT), so it includes the zero-point energy, which the barrier leaves out. Every method's rate has r²SCAN's prefactor, in which any other mode within 15 cm⁻¹ of zero counts as 15. The modes are the whole cell's, at the lower cutoff. Structures and charges are r²SCAN's. In, Ga and Zn count as bonded to O within 2.65, 2.35 and 2.5 Å, and to H within 2.45, 2.2 and 2.25. A bond to O is broken or made if it passes that by 0.15 Å on both sides. Coordinates are in Å from the O, the vacant site, the H or the middle of two H.", "film's_making": "The film is modelled by 6 cubic, periodic and stoichiometric cells of 168 atoms, with no surface and no hydrogen of their own. A learned potential cooled each from a melt, at 10 K/ps from 1,900 to 700 K, at no pressure. 2 more of this film's cells were dropped for beginning to crystallise. r²SCAN relaxed the cells to zero pressure, though a cube keeps a shear stress of about 1 GPa, and aged them: it put a vacancy (neutral, and +2) or a proton at each O, or a hydride beside each metal atom, relaxed, undid that and relaxed again, and kept any form that was over 0.04 eV lower with no O–O or metal–metal bond. A wider search can still find lower ones. A sputtered or ALD film isn't made so, and its structure may differ.", "known_errors": "At 34 sites r²SCAN's search was repeated with twice the effort and another seed. Of their 50 lowest barriers, 37 stayed within 0.05 eV. The rest moved by a median of 24%, and three several-fold, mostly as the defect began in another form. At the full cutoff and with opposite finite differences, 12 hops' r²SCAN prefactors moved by 0.08 of a decade (root mean square; 20%), but the harmonic approximation itself wasn't tested. Converged again in cells eight times as large, in r²SCAN at the lower cutoff, 61 barriers moved by 0.10 eV (root mean square; 12% of their mean), and most where the defect rearranges the film widely. Nine more had saddles whose filled level lay over r²SCAN's conduction edge or within 0.3 eV of it, and at least four of those ionised. Even with their electrons kept at the defect, the nine fell by 25% on average (17% in HSE06 at those structures), and two by over 75%. At the same structures, 31 r²SCAN barriers differed in VASP by 0.05 eV (root mean square; 6%). Against the RPA at the same structures, 36 barriers of defects with H were on average 12% lower in r²SCAN, and 7 to 8% in HSE06 and DD-PBE0, while HISS's scattered by 12%. For 24 of bare vacancies, the root mean square difference was 5% in HSE06 and DD-PBE0, 10% in r²SCAN and 14% in HISS.", "lab_check": "We found no measured barrier or rate that is known to be this defect's, so these values are unchecked. Models of films' anneals and transistors' drift that were built on like calculations have missed their tests against measurements.", "cell": {"atoms": "In40 Ga8 Zn24 O96", "side_Å": 12.89, "film's_density_g/cm³": 6.31}, "site": "cell 6, site 143 (In2Zn2), an O that was chosen at random, apart from its cell's others", "charges": [{"charge": "0", "start": {"vacant_O_site_in_the_perfect_film": {"its_metals_(and_how_many_O_each_has)": "Zn at 1.99 Å (4 O), In at 2.08 Å (5 O), Zn at 2.12 Å (5 O), In at 2.19 Å (5 O)", "Bader_charge_e": -1.27, "electron's_potential_energy_over_the_mean_at_O_eV": -0.25}, "hydrogen_is": "two H on metals", "hydrogen": [{"nearest_O_Å": 2.702, "its_metals": "In at 1.84 Å (4 O), In at 1.94 Å (5 O)", "other_H_Å": 2.288, "Bader_charge_e": -0.41}, {"nearest_O_Å": 2.514, "its_metals": "Zn at 1.66 Å (3 O), Zn at 1.73 Å (3 O)", "other_H_Å": 2.288, "Bader_charge_e": -0.46}]}, "search": "31 relaxations at neighbouring places, 23 NEBs and 24 saddles", "ionising": "It can give electrons to the conduction band, as it becomes one H on metal and a hydroxyl. In r²SCAN the lowest such way found has its top 0.89 eV over the start. That is only an upper bound, and has no rate, since the band lies well over its true edge at this k-point.", "hops": [{"hop": "H moves among the metals", "saddles_on_the_way": 2, "at_the_highest": "a rearrangement on the way", "H_moves_Å": [2.48, 1.71], "film's_change": {"furthest_move": "O by 1.08 Å", "move_over_0.5_Å": "5 O, 3 Zn, 2 In and 1 Ga", "bonds_broken": "1 Ga–O and 3 Zn–O", "bonds_made": "1 In–O and 4 Zn–O"}, "saddle": {"its_unstable_mode_moves_most": "H", "hydrogen": [{"nearest_O_Å": 2.315, "its_metals": "In at 1.75 Å (4 O), Ga at 2.13 Å (5 O)", "other_H_Å": 2.821, "Bader_charge_e": -0.42}, {"nearest_O_Å": 2.842, "its_metals": "In at 1.86 Å (4 O), Zn at 1.87 Å (3 O)", "other_H_Å": 2.821, "Bader_charge_e": -0.45}], "atoms_within_3.5_Å_of_the_moving_H_xyz": "H 0.00 0.00 0.00; In 0.28 -1.50 -0.85; Ga -1.90 -0.34 0.90; O -1.73 1.50 0.37; O 1.05 2.11 0.04; In 0.12 1.64 1.85; In -0.52 2.01 -1.35; O -2.00 -1.34 -0.72; O 2.33 -1.09 -0.35; O -0.97 -1.87 1.72; H -0.45 0.73 -2.69; O 1.21 -0.06 2.74; O -1.48 0.50 2.73", "imaginary_wavenumber_cm⁻¹": 83}, "end": {"hydrogen_is": "two H on metals", "hydrogen": [{"nearest_O_Å": 2.494, "its_metals": "Ga at 1.80 Å (5 O), In at 1.90 Å (4 O), In at 2.32 Å (6 O)", "other_H_Å": 2.855, "Bader_charge_e": -0.49}, {"nearest_O_Å": 2.782, "its_metals": "In at 1.83 Å (5 O), In at 2.10 Å (4 O)", "other_H_Å": 2.855, "Bader_charge_e": -0.43}]}, "end_over_the_start_eV": {"r²SCAN": 0.08, "HSE06": 0.17, "DD-PBE0": 0.18, "HISS": 0.44, "HSE06, relaxed": 0.16}, "barrier_eV": {"r²SCAN": 0.35, "HSE06": 0.44, "DD-PBE0": 0.45, "HISS": 0.71, "HSE06, relaxed": 0.43}, "barrier's_range_across_methods": {"eV": 0.36, "percent_of_their_mean": 75}, "zero-point_change_eV": -0.11, "other_saddles_that_slow_it": [{"over_r²SCAN's_highest_eV": {"r²SCAN": -0.26, "HSE06": -0.31, "DD-PBE0": -0.31, "HISS": -0.49}, "imaginary_wavenumber_cm⁻¹": 67, "zero-point_change_eV": -0.04, "prefactor_THz": {"100 °C": 11.0, "250 °C": 9.7, "400 °C": 9.3}}], "rates": {"100 °C": {"prefactor_THz": 430.0, "log10_of_the_rate_per_second": {"r²SCAN": 9.9, "HSE06": 8.6, "DD-PBE0": 8.6, "HISS": 5.1, "HSE06, relaxed": 8.8}, "range_in_decades": 4.8, "H's_rate_over_D's": 1.2}, "250 °C": {"prefactor_THz": 280.0, "log10_of_the_rate_per_second": {"r²SCAN": 11.0, "HSE06": 10.2, "DD-PBE0": 10.1, "HISS": 7.6, "HSE06, relaxed": 10.3}, "range_in_decades": 3.4, "H's_rate_over_D's": 1.1}, "400 °C": {"prefactor_THz": 230.0, "log10_of_the_rate_per_second": {"r²SCAN": 11.6, "HSE06": 11.0, "DD-PBE0": 11.0, "HISS": 9.1, "HSE06, relaxed": 11.1}, "range_in_decades": 2.6, "H's_rate_over_D's": 1.1}}, "notes": ["Its rates, and H's over D's (in r²SCAN), count the other saddle given too, while the barrier and the prefactor beside them are those of r²SCAN's highest alone. A height over it is from single points at both saddles, as the search left them, with spin tested only at a narrow gap. Relaxed HSE06 takes HSE06's."]}, {"hop": "H moves among the metals", "saddles_on_the_way": 2, "H_moves_Å": [0.9, 2.59], "film's_change": {"furthest_move": "Zn by 1.11 Å", "move_over_0.5_Å": "1 Zn, 4 O and 1 In", "bonds_broken": "2 In–O and 1 Zn–O", "bonds_made": "2 In–O and 2 Zn–O"}, "saddle": {"its_unstable_mode_moves_most": "H", "hydrogen": [{"nearest_O_Å": 2.512, "its_metals": "In at 1.84 Å (4 O), In at 1.90 Å (5 O)", "other_H_Å": 2.234, "Bader_charge_e": -0.43}, {"nearest_O_Å": 2.546, "its_metals": "Zn at 1.58 Å (3 O), In at 2.42 Å (5 O)", "other_H_Å": 2.234, "Bader_charge_e": -0.41}], "atoms_within_3.5_Å_of_the_moving_H_xyz": "H 0.00 0.00 0.00; Zn -1.02 -0.87 -0.84; H -0.50 -0.72 2.06; In 2.07 -0.47 -1.15; O 1.65 1.55 -1.16; O -1.78 0.81 -1.73; O 2.14 -1.44 0.66; In -0.86 1.07 2.32; Zn -1.13 2.40 -0.79; O -0.11 2.61 0.92; O 0.41 -2.39 -1.35; In 1.96 2.56 0.66; O -2.39 -2.23 -0.43", "imaginary_wavenumber_cm⁻¹": 182}, "end": {"hydrogen_is": "two H on metals", "hydrogen": [{"nearest_O_Å": 2.656, "its_metals": "In at 1.79 Å (4 O), Zn at 2.23 Å (4 O)", "other_H_Å": 2.482, "Bader_charge_e": -0.43}, {"nearest_O_Å": 2.437, "its_metals": "Zn at 1.60 Å (3 O), In at 1.88 Å (4 O)", "other_H_Å": 2.482, "Bader_charge_e": -0.42}]}, "end_over_the_start_eV": {"r²SCAN": 0.39, "HSE06": 0.48, "DD-PBE0": 0.48, "HISS": 0.63, "HSE06, relaxed": 0.48}, "barrier_eV": {"r²SCAN": 0.54, "HSE06": 0.72, "DD-PBE0": 0.72, "HISS": 0.96, "HSE06, relaxed": 0.72}, "barrier's_range_across_methods": {"eV": 0.41, "percent_of_their_mean": 57}, "zero-point_change_eV": -0.13, "rates": {"100 °C": {"prefactor_THz": 1900.0, "log10_of_the_rate_per_second": {"r²SCAN": 7.9, "HSE06": 5.6, "DD-PBE0": 5.5, "HISS": 2.3, "HSE06, relaxed": 5.6}, "range_in_decades": 5.6, "H's_rate_over_D's": 1.3}, "250 °C": {"prefactor_THz": 1200.0, "log10_of_the_rate_per_second": {"r²SCAN": 9.8, "HSE06": 8.1, "DD-PBE0": 8.1, "HISS": 5.8, "HSE06, relaxed": 8.2}, "range_in_decades": 4.0, "H's_rate_over_D's": 1.2}, "400 °C": {"prefactor_THz": 960.0, "log10_of_the_rate_per_second": {"r²SCAN": 10.9, "HSE06": 9.6, "DD-PBE0": 9.6, "HISS": 7.8, "HSE06, relaxed": 9.6}, "range_in_decades": 3.1, "H's_rate_over_D's": 1.2}}}, {"hop": "from two H on metals to H₂", "saddles_on_the_way": 2, "H_moves_Å": [2.3, 1.25], "film's_change": {"furthest_move": "Zn by 1.00 Å", "move_over_0.5_Å": "2 Zn, 1 In and 1 O", "bonds_broken": "1 In–O, 1 Ga–O and 1 Zn–O", "bonds_made": "1 In–O and 1 Zn–O"}, "saddle": {"its_unstable_mode_moves_most": "H", "hydrogen": [{"nearest_O_Å": 2.744, "its_metals": "In at 2.01 Å (4 O), Zn at 2.13 Å (3 O)", "other_H_Å": 0.968, "Bader_charge_e": -0.05}, {"nearest_O_Å": 2.584, "its_metals": "Zn at 1.80 Å (3 O), Zn at 1.83 Å (3 O)", "other_H_Å": 0.968, "Bader_charge_e": -0.29}], "atoms_within_3.5_Å_of_the_moving_H_xyz": "H 0.00 0.00 0.00; H -0.61 -0.43 -0.62; In 0.54 1.41 1.33; Zn -1.98 -0.56 0.55; Zn -0.93 -0.61 -2.41; O -1.12 -1.70 1.84; In 1.04 -1.98 1.75; O -2.55 1.25 0.50; O -0.25 1.12 -2.76; Zn 0.03 2.76 -1.75; O -0.79 0.91 3.06; O 1.11 3.14 -0.10; O 1.07 -3.21 0.01; O 3.23 -0.99 -0.31; O -1.33 -2.40 -2.12", "imaginary_wavenumber_cm⁻¹": 364}, "end": {"hydrogen_is": "H₂", "hydrogen": [{"nearest_O_Å": 2.584, "its_metals": "Zn at 2.09 Å (3 O)", "other_H_Å": 0.767, "Bader_charge_e": -0.11}, {"nearest_O_Å": 1.855, "its_metals": "Zn at 2.11 Å (3 O), Zn at 2.18 Å (4 O)", "other_H_Å": 0.767, "Bader_charge_e": 0.06}], "trapped_electrons": {"of_the_highest_filled_level": "In with 4 O has 17% (and gains 0.57 e), In with 4 O has 16% (and gains 0.55 e)", "closest_of_those_metals": "In–In at 2.84 Å, against 3.48 in the perfect film"}}, "end_over_the_start_eV": {"r²SCAN": 0.31, "HSE06": 0.3, "DD-PBE0": 0.31, "HISS": 0.48, "HSE06, relaxed": 0.28}, "barrier_eV": {"r²SCAN": 0.95, "HSE06": 1.11, "DD-PBE0": 1.14, "HISS": 1.38, "HSE06, relaxed": 1.08}, "barrier's_range_across_methods": {"eV": 0.43, "percent_of_their_mean": 38}, "zero-point_change_eV": -0.11, "rates": {"100 °C": {"prefactor_THz": 1400.0, "log10_of_the_rate_per_second": {"HSE06": 0.2, "DD-PBE0": -0.3, "HISS": -3.5, "HSE06, relaxed": 0.6}, "range_in_decades": 4.1, "H's_rate_over_D's": 1.8}, "250 °C": {"prefactor_THz": 820.0, "log10_of_the_rate_per_second": {"HSE06": 4.2, "DD-PBE0": 3.9, "HISS": 1.6, "HSE06, relaxed": 4.5}, "range_in_decades": 2.9, "H's_rate_over_D's": 1.5}, "400 °C": {"prefactor_THz": 630.0, "log10_of_the_rate_per_second": {"HSE06": 6.5, "DD-PBE0": 6.3, "HISS": 4.5, "HSE06, relaxed": 6.7}, "range_in_decades": 2.3, "H's_rate_over_D's": 1.4}}, "notes": ["At the saddle, in r²SCAN, the highest filled level lies over the conduction edge or within 0.3 eV of it, so in a larger cell the band may take its electrons."]}]}], "note_on_the_runs": "A run of rough relaxations has up to four, with the time of all and the steps of the longest.", "run_times": ["rough r²SCAN relaxations of a search, in our DFT code, 8 runs (169 atoms): 256 to 742 s each on 8 vCPUs (AMD EPYC).", "rough r²SCAN bands, with their saddles and descents, in our DFT code, 23 runs (169 atoms): 108 to 2,640 s each on 8 vCPUs (AMD EPYC).", "r²SCAN saddle search and single point, in our DFT code, 4 runs (169 atoms): 253 to 389 s each on 8 vCPUs (AMD EPYC).", "single points in HSE06, DD-PBE0, HISS, with the search for lower states, in our DFT code, 6 runs (169 atoms): 38 to 124 s each on one H200.", "HSE06 saddle search and single point, in our DFT code, 3 runs (169 atoms): 31 to 42 s each on one H200.", "r²SCAN relaxation and single point, in our DFT code, 3 runs (169 atoms): 255 to 317 s each on 8 vCPUs (AMD EPYC).", "HSE06 relaxation and single point, in our DFT code, 3 runs (169 atoms): 26 to 33 s each on one H200.", "the whole cell's rough r²SCAN force constants, by finite differences, in our DFT code, 4 runs (169 atoms): 187 to 214 s each on one H200.", "the whole cell's rough r²SCAN force constants, by finite differences, in our DFT code (169 atoms): 197 s on one H100.", "single points in r²SCAN, HSE06, DD-PBE0, HISS, with the search for lower states, in our DFT code, 2 runs (169 atoms): 39 to 43 s each on one H100."]}